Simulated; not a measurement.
{"property": "how strain changes a point defect's energies", "host": "monoclinic HfO2", "formula": "HfO2", "defect": "In on a site of Hf", "symbol": "In_Hf", "method": "Plane-wave PAW DFT, in a supercell of 144 sites with one k-point away from Γ, Gaussian smearing of 0.01 eV and no symmetry, at 0 K and without vibrations, dispersion or spin–orbit coupling. Each charge starts from its own lowest site, structure and spin, which a search of many sites, rebonded shapes and random moves had found in r²SCAN and HSE06, without strain and with an older build. HSE06 relaxed the atoms to 0.005 eV/Å without strain, and to 0.01 at each strain of the series. DD-r²SCAN and r²SCAN each moved the atoms again, without strain. Each method has its own lattice and elastic constants, and its cutoff's middle is 510 eV in HSE06, 570 eV in DD-r²SCAN and 570 eV in r²SCAN. DD-r²SCAN is a dielectric-dependent global hybrid on r²SCAN, whose 22.0% of exact exchange is the inverse of r²SCAN's optical permittivity. Each relaxed cell was searched for lower electronic states. A strained one starts from the unstrained structure and magnetic order, so another form may come lower under strain. Dipoles come from the stress less the perfect supercell's, averaged over the defect's own symmetry. Charged formation energies have Kumagai and Oba's correction, with r²SCAN's static permittivity and its slope in the strain. Their dipoles take the band edge's own slope, in place of the program's estimated offset.", "known_error": "Against measurements, and as a share of their mean size, HSE06 missed the volumes of 12 dopants in Si, Ge, GaAs and diamond by 20% on average, the pressure shifts of 16 levels in Si, Ge, GaAs and InP by 19%, and the traceless dipoles of 6 defects in Si and diamond by 26%, with every clear sign right. Most of those levels' shifts are largely the band's own. No other host was checked, and so no oxide or nitride.", "definitions": "Strain and stress are positive in tension. The conventional cell's a lies along x and its b in the plane of x and y, and tensors are listed as xx, yy, zz, yz, xz and xy. The elastic dipole is minus the formation energy's slope in the strain, with the atoms' chemical potentials fixed. The relaxation volume is that energy's slope in the pressure, where 1 Å³ is 6.24 meV/GPa. It's the crystal's change of volume at a fixed number of sites. An atom's listed neighbours are only its nearest, and may leave out bonds that are over about a tenth longer. A charged defect's values depend on where its electrons go, and have the Fermi level tied to the valence band's top unless they name the conduction band. Where a strain splits either edge, dipoles and slopes take its mean, while the series takes the highest valence state and the lowest conduction one. Under biaxial strain the crystal is a film on the named plane with a free face, and under uniaxial stress a bar along the named direction with free sides, both by linear elasticity. The values hold only for the printed form and its copies under the host's symmetry. Any form on an unlike site or along an unlike bond wasn't strained, though it can lie close in energy and have slopes of the other sign.", "notes": ["By the search it can also take the charge 0 and +1, at which it wasn't strained."], "host_crystal": {"space_group": "P2_1/c", "a_b_c_Å": {"HSE06": [5.127, 5.174, 5.302], "DD-r²SCAN": [5.102, 5.164, 5.274], "r²SCAN": [5.113, 5.182, 5.295]}, "β_in_HSE06_degrees": 99.6, "volume_per_atom_Å3": {"HSE06": 11.56, "DD-r²SCAN": 11.42, "r²SCAN": 11.53}, "bulk_modulus_GPa": {"HSE06": 209, "DD-r²SCAN": 202, "r²SCAN": 195}, "elastic_constants_in_HSE06_GPa": {"C11": 358, "C12": 180, "C13": 107, "C15": 45, "C22": 421, "C23": 174, "C25": -9, "C33": 305, "C35": 2, "C44": 97, "C46": -11, "C55": 101, "C66": 141}, "band_gap_eV": {"HSE06": 5.72, "DD-r²SCAN": 6.59, "r²SCAN": 4.59}, "gap_under_pressure_meV_per_GPa": {"HSE06": 0.4, "DD-r²SCAN": 7.8, "r²SCAN": 5.4}, "dipole_to_add_per_unit_charge_for_the_conduction_band_in_HSE06_eV": [0.9, 1.7, -2.1, 0.0, -2.7, 0.0]}, "states": [{"charge": -1, "net_spin_μB": 0, "structure_in_HSE06": {"point_group_within_0.1_Å": "1", "in_words": "One In has 7 O at 2.10 to 2.39 Å, and lies on a site of Hf, which in the perfect crystal has 7 neighbours at a mean 2.15 Å.", "nearest_atoms_Å": ["In 0.00 0.00 0.00", "O 1.78 -1.07 0.31", "O 1.16 1.59 -0.77", "O -0.71 -1.45 -1.46", "O 0.75 0.72 1.95", "O -1.64 1.18 0.99", "O -1.16 -1.55 1.21", "O -1.21 1.14 -1.72"]}, "Bader_charges_and_volumes_in_HSE06": "In +2.05 e and 11.0 Å³; the perfect host's Hf +2.77 e and 9.8 Å³; the perfect host's O -1.39 e and 12.5 Å³", "elastic_dipole_eV": {"HSE06": [7.4, 3.2, 2.9, 0.0, 0.7, 0.1], "DD-r²SCAN": [7.6, 2.9, 3.5, 0.0, 0.5, 0.1], "r²SCAN": [7.7, 3.3, 3.5, 0.1, 0.6, 0.2]}, "relaxation_volume_Å3": {"HSE06": 3.5, "DD-r²SCAN": 4.0, "r²SCAN": 4.2}, "relaxation_volume_with_the_Fermi_level_at_the_conduction_band_Å3": {"HSE06": 3.5, "DD-r²SCAN": 2.8, "r²SCAN": 3.3}, "slopes_of_the_formation_energy": {"meV_per_%_of_biaxial_strain": {"(0 0 1)": {"HSE06": -77, "DD-r²SCAN": -70, "r²SCAN": -75}}, "meV_per_%_of_strain_under_uniaxial_stress": {"[1 0 0]": {"HSE06": -55, "DD-r²SCAN": -60, "r²SCAN": -57}}}}], "agreement_of_the_methods": "Each of the defect's volumes and slopes has 3 methods. Of the 4 that aren't close to zero, they agree on every sign, and their range is a median 12% of the largest size.", "series_in_HSE06": {"hydrostatic_pressure": {"volume_change_%": [-1.5, 0.0, 1.5], "pressure_GPa": [3.05, 0.0, -3.16], "band_gap_eV": [5.732, 5.718, 5.723], "charge_-1": {"change_in_formation_energy_meV": [76, 0, -64], "mean_distance_from_In_to_its_6_nearest_O_Å": [2.179, 2.188, 2.198]}}, "biaxial_strain_on_(0 0 1)": {"strain_%": [-2.0, -1.0, 0.0, 1.0, 2.0], "stress_GPa": [-8.91, -4.41, 0.0, 4.24, 8.28], "volume_change_per_unit_strain": 1.08, "band_gap_eV": [5.882, 5.782, 5.718, 5.67, 5.63], "rise_of_the_valence_top_beyond_its_mean_slope_meV": [-37, -8, 0, -7, -28], "charge_-1": {"change_in_formation_energy_meV": [172, 81, 0, -74, -142], "mean_distance_from_In_to_its_6_nearest_O_Å": [2.16, 2.174, 2.188, 2.202, 2.216]}}, "uniaxial_stress_along_[1 0 0]": {"strain_%": [-1.0, 0.0, 1.0], "stress_GPa": [-2.48, 0.0, 2.59], "volume_change_per_unit_strain": 0.49, "band_gap_eV": [5.737, 5.718, 5.7], "charge_-1": {"change_in_formation_energy_meV": [54, 0, -55], "mean_distance_from_In_to_its_6_nearest_O_Å": [2.186, 2.188, 2.19]}}}, "run_times": ["HSE06 relaxation and search for lower states of the perfect supercell, in the DFT code (144 atoms): 42 s on one H200.", "HSE06 relaxation and search for lower states, in the DFT code (144 atoms): 52 s on one H200.", "HSE06 relaxations and searches for lower states under strain of the perfect supercell, in the DFT code, 2 runs (144 atoms): 76 to 92 s each on one H200.", "HSE06 relaxations and searches for lower states under strain of the perfect supercell, in the DFT code (144 atoms): 138 s on one H100.", "HSE06 relaxations and searches for lower states under strain, in the DFT code (144 atoms): 286 s on one H200.", "DD-r²SCAN relaxation and search for lower states of the perfect supercell, in the DFT code (144 atoms): 56 s on one H200.", "DD-r²SCAN relaxation and search for lower states, in the DFT code (144 atoms): 62 s on one H200.", "r²SCAN relaxation and search for lower states of the perfect supercell, in the DFT code (144 atoms): 178 s on 16 vCPUs (AMD EPYC).", "r²SCAN relaxation and search for lower states, in the DFT code (144 atoms): 303 s on 16 vCPUs (Intel Xeon)."]}